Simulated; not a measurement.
{"material": "Pm-3m PrB₆(111) on P6₃mc InN(10-10)", "family": "metals on semiconductors and insulators", "design": {"substrate": "InN", "film": "PrB6", "fit": 1}, "method": "One abrupt interface between two stoichiometric slabs in vacuum, at 0 K, with the film strained to the substrate. Indices are on the axes of each space group's standard setting. Each crystal was relaxed beforehand in r²SCAN+rVV10 in VASP. The learned potential PET-MAD ranked its faces and endings, and with D3 chose the arrangement, and but for magnetic metals and some other magnets set the film's thinning and inner displacements and each slab's far face, which DFT holds as they are. r²SCAN+rVV10 in our DFT code (PAW, 480 eV, dipole correction) relaxed up to 6 Å on each side of the interface, and the same atoms of each slab alone, for up to three pairs of endings. The values are those of the pair with the highest work of separation less the cost of its two cuts, which is the potential's less what the bare slabs gain in DFT. Band edges are those of the unstrained bulk crystals in HSE06, plus any spin–orbit shift from r²SCAN in VASP, lined up by the atoms' potentials in each slab's middle, and followed to the interface along any field there.", "check_against_measurements": {"summary": "The barriers were compared with published measurements on 249 pairs, whatever face was measured and with a pair's two barriers related by its measured gap, and were 0.45 eV off for electrons and 0.53 for holes (root mean square), with the largest misses on wide gaps. Their differences between two substrates under one metal beat predicting none, though for electrons only narrowly without the gaps of over 5 eV, but those between two metals on one substrate didn't: they were 0.44 eV off against 0.38, though 70% of those measured at 0.2 eV or more had the right sign. The works were compared with those of 62 pairs, mostly from liquid drops on ceramics or glass and then raised by 28% (the median by which the solid metals' calculated surface energies exceed their liquids' measured surface tensions), and were 0.76 J/m² too high on average, most of all on nitrides, SiC and diamond, and their differences were worse than predicting none (1.04 against 0.54 J/m²). The dipole is unchecked. Where two metals' barriers were calculated to differ by 0.65 eV or more, the measured difference was typically a third of that, so a ranking of metals is the calculation's, and may not hold in real contacts. The 25 electron barriers that were calculated at 0.6 eV or less, with 1.5 eV or more for holes, were 0.5 eV too low on average. About a fifth of the library was added after this comparison: most of its magnets, ordered alloys and semimetals, every crystal of over 24 atoms, and those with Pr, Nd or a noble gas. Eleven electron barriers with those metals, seven of them Cr's, were then 0.77 eV off, or 0.43 without Cr on BN, which was 2.2 eV too low. Three more were stopped unfinished.", "properties": {"electron barrier": {"bar": "missed, with an error in a change of substrate of 0.63 eV, against a bar of 0.40 and 1.31 for predicting no change", "least_change_taken_as_resolved": "0.65 eV"}, "hole barrier": {"bar": "missed, with an error in a change of substrate of 0.80 eV, against a bar of 0.40 and 1.71 for predicting no change", "least_change_taken_as_resolved": "0.8 eV"}}, "failed": {"a barrier's change between two metals on one substrate": "an error of 0.44 eV, against a bar of 0.40 and 0.38 for predicting no change", "work of separation": "an error in a change of 1.04 J/m², against a bar of 0.45 and 0.54 for predicting no change"}}, "known_limit": "Against measurements of liquid metals on crystals with a gap, this method's works of separation did worse than predicting no change. They are those of ideal, clean faces, and can be many times the measured ones, above all on diamond, SiC and nitrides.", "warnings": ["The 4f electrons of Pr are held in the core, as for a trivalent atom, by pslibrary's PAW files with an added f projector that was set by agreement with VASP.", "Nothing tests how far the two crystals would react in time, or whether this interface could be grown. Other faces, endings or oxygen contents can give very different values."], "caution": "Some of these results are doubtful; see the notes after them.", "substrate": {"formula": "InN", "space_group": "P6_3mc", "lattice_lengths_A": [3.54, 3.54, 5.723], "face": "(10-10)", "cells_in_the_ending": 1, "outer_planes_before_relaxing": "InN, InN at 1.0 Å", "on_the_relaxed_bare_face": "each element's outermost atom lies at a depth of 0.0 Å for N and 0.3 Å for In", "hse06_gap_eV": 0.68, "r2scan_rvv10_gap_without_spin_orbit_coupling_eV": 0.04, "spin_orbit_coupling_included": true, "bare_ionisation_energy_eV": 5.89, "bare_electron_affinity_eV": 5.21}, "film": {"formula": "PrB6", "space_group": "Pm-3m", "lattice_lengths_A": [4.135, 4.135, 4.135], "face": "(111)", "cells_in_the_ending": 1, "outer_planes_before_relaxing": "B₃, Pr at 0.5 Å, B₃ at 1.0 Å, B₃ at 2.4 Å", "on_the_relaxed_bare_face": "each element's outermost atom lies at a depth of 0.0 Å for B and 0.5 Å for Pr", "note": "The lattice lengths are the unstrained crystal's, and the bare levels the strained film's.", "bare_work_function_eV": 3.94}, "fit": "2 cells of PrB₆(111) on 3 of InN(10-10), with [10-1] along [0001], in 60.8 Å² and 166 atoms; the film is strained by +4.9% and −2.1% in the plane and −0.8% along its normal", "values": {"electron_barrier_eV": -0.85, "hole_barrier_eV": 1.54, "work_of_separation_J_per_m2": 1.61, "shortest_distance_across_A": 1.46, "interface_dipole_eV": -0.42}, "standard_errors": {"electron_barrier_eV": 0.85, "hole_barrier_eV": 0.85, "interface_dipole_eV": 0.85}, "definitions": {"electron_barrier_eV": "The substrate's conduction edge less the Fermi level.", "hole_barrier_eV": "The Fermi level less the substrate's valence edge.", "work_of_separation_J_per_m2": "The energy to part the interface into two relaxed slabs, with the film still strained.", "shortest_distance_across_A": "The shortest distance between an atom of the substrate and one of the film.", "interface_dipole_eV": "How far joining raises the film's levels against the substrate's, from where a common vacuum level puts them.", "standard_errors": "Rough allowances for tied endings, a field in a slab, charge in r²SCAN's bands or a semimetal's gap on the k-mesh. They aren't statistical, and leave out the method's own error."}, "search": ["the learned potential PET-MAD, with D3's dispersion, relaxed 32 placings, and has a work of separation of 1.67 J/m² for this one", "InN ends, before relaxing and in one cell of its face, in InN, InN at 1.0 Å", "PrB₆ ends, before relaxing and in one cell of its face, in B₃, Pr at 0.5 Å, B₃ at 1.0 Å, B₃ at 2.4 Å", "the potential has no spin, and was given La in place of Pr"], "other_endings": [], "bonding": "shortest distance across 1.46 Å (B–N, the film's atom first); contacts within 1.17 times their covalent radii and 0.7 Å of both atoms' shortest: B–N 3.3 per nm² at 1.46–1.60 Å, B–In 4.9 per nm² at 2.34–2.39 Å, Pr–N 1.6 per nm² at 2.47 Å", "structure": {"cell_A": [[0.0, 5.723, 0.0], [-10.621, 0.0, 0.0], [0.0, 0.0, 48.0]], "symbols": "In N In N In N In N In N In N In N In N In N In N In N In N In N In N In N In N In N In N In N In N In N In N In N In N In N In N In N In N In N In N In N In N In N In N In N In N In N In N In N In N In N In N In N In N In N In N In N In N B B B Pr B B B B B B Pr B B B B B B Pr B B B B B B Pr B B B B B B Pr B B B B B B Pr B B B B B B Pr B B B B B B Pr B B B B B B Pr B B B B B B Pr B B B", "substrate_atoms": 96, "positions_from_the_learned_potential_A": [[-5.31, 5.55, 6.95], [-5.31, 3.54, 6.66], [-7.08, 2.88, 7.59], [-7.08, 0.72, 7.67], [-3.54, 5.71, 9.77], [-3.54, 3.56, 9.71], [-5.31, 2.89, 10.72], [-5.31, 0.71, 10.73], [-5.31, 0.01, 12.78], [-5.31, 3.57, 12.78], [-7.08, 2.87, 13.8], [-7.08, 0.7, 13.8], [-3.54, 0.01, 15.84], [-3.54, 3.57, 15.84], [-5.31, 2.87, 16.87], [-5.31, 0.7, 16.87], [-5.31, 0.01, 18.91], [-5.31, 3.57, 18.91], [-7.08, 2.87, 19.93], [-7.08, 0.7, 19.93], [-3.54, 0.01, 21.98], [-3.54, 3.57, 21.98], [-5.31, 2.87, 23.0], [-5.31, 0.7, 23.0], [-5.35, 0.02, 25.04], [-5.35, 3.58, 25.04], [-7.09, 2.87, 26.08], [-7.08, 0.7, 26.21], [-3.5, 5.71, 28.0], [-3.49, 3.57, 27.94], [-5.23, 3.02, 28.99], [-5.18, 0.8, 29.2], [-1.77, 5.55, 6.95], [-1.77, 3.54, 6.66], [-3.54, 2.88, 7.59], [-3.54, 0.72, 7.67], [-0.0, 5.71, 9.77], [-0.0, 3.56, 9.71], [-1.77, 2.89, 10.72], [-1.77, 0.71, 10.73], [-1.77, 0.01, 12.78], [-1.77, 3.57, 12.78], [-3.54, 2.87, 13.8], [-3.54, 0.7, 13.8], [-0.0, 0.01, 15.84], [-0.0, 3.57, 15.84], [-1.77, 2.87, 16.87], [-1.77, 0.7, 16.87], [-1.77, 0.01, 18.91], [-1.77, 3.57, 18.91], [-3.54, 2.87, 19.93], [-3.54, 0.7, 19.93], [-0.0, 0.01, 21.98], [-0.0, 3.57, 21.98], [-1.77, 2.87, 23.0], [-1.77, 0.7, 23.0], [-1.75, 0.01, 25.02], [-1.75, 3.58, 25.02], [-3.54, 2.86, 25.93], [-3.55, 0.71, 26.01], [-0.01, 5.71, 28.1], [-0.06, 3.54, 28.05], [-1.81, 2.72, 29.03], [-1.78, 0.53, 29.14], [-8.85, 5.55, 6.95], [-8.85, 3.54, 6.66], [-0.0, 2.88, 7.59], [-0.0, 0.72, 7.67], [-7.08, 5.71, 9.77], [-7.08, 3.56, 9.71], [-8.85, 2.89, 10.72], [-8.85, 0.71, 10.73], [-8.85, 0.01, 12.78], [-8.85, 3.57, 12.78], [-10.62, 2.87, 13.8], [-10.62, 0.7, 13.8], [-7.08, 0.01, 15.84], [-7.08, 3.57, 15.84], [-8.85, 2.87, 16.87], [-8.85, 0.7, 16.87], [-8.85, 0.01, 18.91], [-8.85, 3.57, 18.91], [-10.62, 2.87, 19.93], [-10.62, 0.7, 19.93], [-7.08, 0.01, 21.98], [-7.08, 3.57, 21.98], [-8.85, 2.87, 23.0], [-8.85, 0.7, 23.0], [-8.82, 0.02, 25.05], [-8.83, 3.57, 25.06], [-10.62, 2.85, 26.0], [-10.6, 0.69, 26.09], [-7.08, 0.04, 28.28], [-7.1, 3.59, 28.16], [-8.96, 2.99, 29.13], [-8.9, 0.76, 29.37], [-1.7, 4.13, 41.34], [-8.42, 2.07, 41.34], [-1.7, 0.01, 41.34], [-9.09, 4.93, 40.93], [-0.84, 2.93, 40.64], [-9.94, 2.07, 40.66], [-0.84, 1.21, 40.63], [-10.41, 1.21, 39.17], [-1.32, 2.07, 39.14], [-10.41, 2.93, 39.17], [-1.98, 4.93, 38.58], [-9.63, 0.08, 38.2], [-8.07, 4.93, 38.21], [-9.63, 4.06, 38.2], [-8.58, 4.07, 36.77], [-10.13, 4.94, 36.75], [-8.58, 0.08, 36.77], [-0.22, 2.08, 36.25], [-7.82, 2.94, 35.79], [-0.95, 4.95, 35.79], [-7.81, 1.19, 35.79], [-1.44, 4.07, 34.37], [-8.31, 2.07, 34.36], [-1.44, 0.08, 34.33], [-9.09, 4.92, 33.9], [-0.66, 2.96, 33.41], [-9.75, 2.07, 33.38], [-0.64, 1.2, 33.35], [-10.24, 1.26, 31.85], [-1.21, 2.16, 31.95], [-10.29, 3.02, 31.96], [-1.84, 5.17, 31.36], [-9.34, 0.21, 30.75], [-8.03, 4.85, 31.35], [-9.45, 4.19, 31.12], [-7.01, 1.27, 41.34], [-3.11, 4.93, 41.34], [-7.01, 2.87, 41.34], [-3.78, 2.07, 40.93], [-6.15, 0.07, 40.64], [-4.63, 4.93, 40.66], [-6.15, 4.07, 40.63], [-5.1, 4.07, 39.17], [-6.63, 4.93, 39.14], [-5.1, 0.07, 39.17], [-7.29, 2.07, 38.58], [-4.32, 2.95, 38.2], [-2.76, 2.07, 38.21], [-4.32, 1.2, 38.2], [-3.27, 1.2, 36.77], [-4.82, 2.07, 36.75], [-3.27, 2.94, 36.77], [-5.53, 4.94, 36.25], [-2.5, 0.09, 35.76], [-6.26, 2.06, 35.81], [-2.51, 4.08, 35.77], [-6.75, 1.2, 34.38], [-2.98, 4.95, 34.3], [-6.75, 2.94, 34.41], [-3.67, 2.09, 33.82], [-5.98, 0.06, 33.39], [-4.43, 4.95, 33.34], [-5.97, 4.06, 33.45], [-5.03, 3.97, 31.97], [-6.55, 4.86, 31.99], [-5.04, 5.72, 31.86], [-7.32, 2.0, 31.71], [-4.26, 2.71, 31.14], [-2.67, 2.41, 31.2], [-4.77, 1.06, 30.6]], "relaxed_positions_A": [[-5.31, 5.55, 6.95], [-5.31, 3.54, 6.66], [-7.08, 2.88, 7.59], [-7.08, 0.72, 7.67], [-3.54, 5.71, 9.77], [-3.54, 3.56, 9.71], [-5.31, 2.89, 10.72], [-5.31, 0.71, 10.73], [-5.31, 0.01, 12.78], [-5.31, 3.57, 12.78], [-7.08, 2.87, 13.8], [-7.08, 0.7, 13.8], [-3.54, 0.01, 15.84], [-3.54, 3.57, 15.84], [-5.31, 2.87, 16.87], [-5.31, 0.7, 16.87], [-5.31, 0.01, 18.91], [-5.31, 3.57, 18.91], [-7.08, 2.87, 19.93], [-7.08, 0.7, 19.93], [-3.54, 0.01, 21.98], [-3.54, 3.57, 21.98], [-5.31, 2.87, 23.0], [-5.31, 0.7, 23.0], [-5.35, 0.01, 25.05], [-5.36, 3.57, 25.03], [-7.1, 2.87, 26.08], [-7.09, 0.7, 26.2], [-3.49, 5.69, 28.03], [-3.52, 3.55, 27.95], [-5.26, 3.03, 29.0], [-5.21, 0.78, 29.17], [-1.77, 5.55, 6.95], [-1.77, 3.54, 6.66], [-3.54, 2.88, 7.59], [-3.54, 0.72, 7.67], [-0.0, 5.71, 9.77], [-0.0, 3.56, 9.71], [-1.77, 2.89, 10.72], [-1.77, 0.71, 10.73], [-1.77, 0.01, 12.78], [-1.77, 3.57, 12.78], [-3.54, 2.87, 13.8], [-3.54, 0.7, 13.8], [0.0, 0.01, 15.84], [0.0, 3.57, 15.84], [-1.77, 2.87, 16.87], [-1.77, 0.7, 16.87], [-1.77, 0.01, 18.91], [-1.77, 3.57, 18.91], [-3.54, 2.87, 19.93], [-3.54, 0.7, 19.93], [0.0, 0.01, 21.98], [0.0, 3.57, 21.98], [-1.77, 2.87, 23.0], [-1.77, 0.7, 23.0], [-1.76, 0.0, 25.03], [-1.76, 3.57, 25.02], [-3.55, 2.85, 25.95], [-3.55, 0.7, 26.02], [-0.01, 5.71, 28.13], [-0.1, 3.54, 28.06], [-1.84, 2.71, 29.07], [-1.79, 0.52, 29.19], [-8.85, 5.55, 6.95], [-8.85, 3.54, 6.66], [0.0, 2.88, 7.59], [-0.0, 0.72, 7.67], [-7.08, 5.71, 9.77], [-7.08, 3.56, 9.71], [-8.85, 2.89, 10.72], [-8.85, 0.71, 10.73], [-8.85, 0.01, 12.78], [-8.85, 3.57, 12.78], [-10.62, 2.87, 13.8], [-10.62, 0.7, 13.8], [-7.08, 0.01, 15.84], [-7.08, 3.57, 15.84], [-8.85, 2.87, 16.87], [-8.85, 0.7, 16.87], [-8.85, 0.01, 18.91], [-8.85, 3.57, 18.91], [-10.62, 2.87, 19.93], [-10.62, 0.7, 19.93], [-7.08, 0.01, 21.98], [-7.08, 3.57, 21.98], [-8.85, 2.87, 23.0], [-8.85, 0.7, 23.0], [-8.83, 0.01, 25.06], [-8.85, 3.57, 25.05], [-10.63, 2.85, 26.02], [-10.61, 0.69, 26.09], [-7.12, 0.05, 28.28], [-7.13, 3.6, 28.14], [-8.98, 2.99, 29.13], [-8.92, 0.79, 29.37], [-1.7, 4.16, 41.33], [-8.42, 2.1, 41.34], [-1.7, 0.04, 41.33], [-9.09, 4.96, 40.92], [-0.83, 2.96, 40.63], [-9.94, 2.11, 40.66], [-0.83, 1.24, 40.63], [-10.41, 1.24, 39.17], [-1.31, 2.1, 39.14], [-10.41, 2.97, 39.17], [-1.98, 4.96, 38.58], [-9.62, 0.12, 38.19], [-8.07, 4.97, 38.2], [-9.63, 4.09, 38.19], [-8.58, 4.1, 36.76], [-10.13, 4.97, 36.74], [-8.58, 0.11, 36.76], [-0.22, 2.11, 36.25], [-7.79, 2.97, 35.82], [-0.93, 4.98, 35.82], [-7.78, 1.22, 35.81], [-1.41, 4.1, 34.39], [-8.28, 2.1, 34.37], [-1.41, 0.12, 34.36], [-9.06, 4.95, 33.92], [-0.61, 3.0, 33.44], [-9.7, 2.11, 33.44], [-0.6, 1.23, 33.4], [-10.2, 1.29, 31.91], [-1.19, 2.2, 32.0], [-10.24, 3.04, 31.98], [-1.62, 5.16, 31.4], [-9.34, 0.22, 30.81], [-8.01, 4.9, 31.36], [-9.45, 4.22, 31.11], [-7.01, 1.3, 41.33], [-3.11, 4.96, 41.34], [-7.01, 2.91, 41.33], [-3.78, 2.1, 40.92], [-6.14, 0.1, 40.63], [-4.63, 4.97, 40.66], [-6.14, 4.11, 40.63], [-5.1, 4.11, 39.17], [-6.62, 4.96, 39.14], [-5.1, 0.1, 39.17], [-7.29, 2.1, 38.58], [-4.31, 2.98, 38.19], [-2.76, 2.1, 38.2], [-4.32, 1.23, 38.19], [-3.27, 1.24, 36.76], [-4.82, 2.11, 36.74], [-3.27, 2.97, 36.76], [-5.53, 4.97, 36.25], [-2.49, 0.13, 35.77], [-6.25, 2.09, 35.84], [-2.49, 4.1, 35.78], [-6.72, 1.23, 34.39], [-2.95, 4.98, 34.29], [-6.73, 2.99, 34.43], [-3.56, 2.15, 33.79], [-5.93, 0.11, 33.41], [-4.37, 4.97, 33.35], [-5.94, 4.09, 33.48], [-5.01, 3.95, 32.0], [-6.52, 4.89, 32.02], [-5.0, 5.73, 31.87], [-7.35, 2.07, 31.77], [-4.31, 2.66, 31.16], [-2.64, 2.5, 31.25], [-4.82, 1.04, 30.56]], "largest_force_eV_per_A": 0.032}, "notes_on_the_results": {"warnings": ["r²SCAN all but closes InN's gap, so its edges are less sure.", "The Fermi level has reached r²SCAN's own conduction band, whose carriers hold it back, so the barriers are less sure. The edges are read just behind the relaxed atoms.", "A negative barrier's size isn't reliable, since the edges were corrected after the charge had settled, and the k-mesh misses the band's extremum. It means that there is little or no barrier, and that the other is about the gap."]}, "run_times": ["structure search with the learned potential PET-MAD and D3 (166 atoms): 311 s on 16 vCPUs (AMD EPYC).", "r²SCAN+rVV10 potentials and edges of a bulk crystal in our DFT code (4 atoms): 4 s on 16 vCPUs (AMD EPYC).", "HSE06 band edges of a bulk crystal in our DFT code (4 atoms): 6 s on 16 vCPUs (AMD EPYC).", "r²SCAN+rVV10 relaxation of a slab in our DFT code, 3 runs (70 to 166 atoms): 85 to 472 s each on 16 vCPUs (Intel Xeon).", "r²SCAN+rVV10 single point of a slab in our DFT code, 3 runs (70 to 166 atoms): 60 to 331 s each on 16 vCPUs (Intel Xeon)."]}